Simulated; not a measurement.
{"material": "I-42d SiO₂(110) on P2/c ScNbO₄(010)", "family": "junctions of semiconductors and insulators", "design": {"substrate": "ScNbO4", "film": "SiO2 I-42d", "fit": 1}, "method": "One abrupt interface between two stoichiometric slabs in vacuum, at 0 K, with the film strained to the substrate. Indices are on the axes of each space group's standard setting. Each crystal was relaxed beforehand in r²SCAN+rVV10 in VASP. The learned potential PET-MAD ranked its faces and endings, and with D3 chose the arrangement, and but for magnetic metals and some other magnets set the film's thinning and inner displacements and each slab's far face, which DFT holds as they are. r²SCAN+rVV10 in our DFT code (PAW, 480 eV, dipole correction) relaxed up to 6 Å on each side of the interface, and the same atoms of each slab alone, for up to three pairs of endings. The values are those of the pair with the highest work of separation less the cost of its two cuts, which is the potential's less what the bare slabs gain in DFT. Band edges are those of the unstrained bulk crystals in HSE06, plus any spin–orbit shift from r²SCAN in VASP, lined up by the atoms' potentials in each slab's middle, and followed to the interface along any field there.", "check_against_measurements": {"summary": "The valence offsets were compared with published measurements on 103 pairs, whatever face was measured, and the conduction offsets on 40, many of them derived from measured gaps. They were 0.91 and 0.93 eV off (root mean square). Half of the valence offsets were within 0.38 eV, but 19 missed by over 1 eV, and the worst by 3.9 eV. Sorted afterwards, those with a face that is said to be made neutral by a partly filled plane, or with a warning of a field, did no better than predicting no change, and those with a gap of over 6 eV were about 1.2 eV off. The work and the dipole are unchecked. About a fifth of the library was added after this comparison: most of its magnets, ordered alloys and semimetals, every crystal of over 24 atoms, and those with Pr, Nd or a noble gas.", "properties": {"valence offset": {"bar": "missed, with a mean error in a change of 0.92 eV, against a bar of 0.35 and 1.76 for predicting no change", "least_change_taken_as_resolved": "0.95 eV"}, "conduction offset": {"bar": "missed, with a mean error in a change of 0.70 eV, against a bar of 0.35 and 1.42 for predicting no change", "least_change_taken_as_resolved": "0.95 eV"}}}, "known_limit": "Our DFT code often warns that a k-mesh, which is shifted off Γ, lacks the crystal's symmetry. For 107 bulk crystals with that warning, the HSE06 gaps were within 0.1 eV of VASP's. Its effect on the slabs is untested.", "warnings": ["Nothing tests how far the two crystals would react in time, or whether this interface could be grown. Other faces, endings or oxygen contents can give very different values."], "substrate": {"formula": "ScNbO4", "space_group": "P2/c", "lattice_lengths_A": [4.818, 5.673, 5.089], "face": "(010)", "cells_in_the_ending": 1, "outer_planes_before_relaxing": "O₂, Sc at 0.4 Å, Nb at 1.2 Å, O₂ at 1.6 Å", "on_the_relaxed_bare_face": "each element's outermost atom lies at a depth of 0.0 Å for O, 0.6 Å for Sc and 1.1 Å for Nb", "hse06_gap_eV": 5.14, "r2scan_rvv10_gap_without_spin_orbit_coupling_eV": 4.0, "spin_orbit_coupling_included": true, "bare_ionisation_energy_eV": 8.05, "bare_electron_affinity_eV": 2.91}, "film": {"formula": "SiO2", "space_group": "I-42d", "lattice_lengths_A": [4.886, 4.886, 7.298], "face": "(110)", "cells_in_the_ending": 1, "outer_planes_before_relaxing": "O, Si at 0.5 Å, O at 1.0 Å, O at 1.7 Å", "on_the_relaxed_bare_face": "each element's outermost atom lies at a depth of 0.0 Å for O and 0.8 Å for Si", "note": "The lattice lengths are the unstrained crystal's, and the bare levels the strained film's.", "hse06_gap_eV": 7.83, "r2scan_rvv10_gap_without_spin_orbit_coupling_eV": 6.53, "spin_orbit_coupling_included": false, "bare_ionisation_energy_eV": 11.3, "bare_electron_affinity_eV": 3.47}, "fit": "1 cell of SiO₂(110) on 1 of ScNbO₄(010), with [1-1-1] along [100], in 24.5 Å² and 81 atoms; the film is strained by +1.8% and −4.5% in the plane and +0.8% along its normal", "values": {"valence_offset_eV": -0.56, "conduction_offset_eV": 2.13, "work_of_separation_J_per_m2": 2.76, "shortest_distance_across_A": 1.66, "interface_dipole_eV": 2.69, "alignment": "straddling (type I), with the lower conduction edge in ScNbO₄ and the higher valence edge in ScNbO₄"}, "standard_errors": {}, "definitions": {"valence_offset_eV": "The film's valence edge less the substrate's.", "conduction_offset_eV": "The film's conduction edge less the substrate's.", "work_of_separation_J_per_m2": "The energy to part the interface into two relaxed slabs, with the film still strained.", "shortest_distance_across_A": "The shortest distance between an atom of the substrate and one of the film.", "interface_dipole_eV": "How far joining raises the film's levels against the substrate's, from where a common vacuum level puts them."}, "search": ["the learned potential PET-MAD, with D3's dispersion, relaxed 32 placings, and has a work of separation of 2.73 J/m² for this one", "ScNbO₄ ends, before relaxing and in one cell of its face, in O₂, Sc at 0.4 Å, Nb at 1.2 Å, O₂ at 1.6 Å", "SiO₂ ends, before relaxing and in one cell of its face, in O, Si at 0.5 Å, O at 1.0 Å, O at 1.7 Å"], "other_endings": [], "bonding": "shortest distance across 1.66 Å (Si–O, the film's atom first); contacts within 1.17 times their covalent radii and 0.7 Å of both atoms' shortest: Si–O 4.1 per nm² at 1.66 Å, O–Sc 4.1 per nm² at 1.97 Å", "structure": {"cell_A": [[4.818, 0.0, 0.0], [0.102, 5.088, 0.0], [0.0, 0.0, 56.0]], "symbols": "O O Sc Nb O O O O Nb Sc O O O O Sc Nb O O O O Nb Sc O O O O Sc Nb O O O O Nb Sc O O O O Sc Nb O O O O Nb Sc O O O Si O O Si O O Si O O Si O O Si O O Si O O Si O O Si O O Si O O Si O O Si O", "substrate_atoms": 48, "positions_from_the_learned_potential_A": [[1.34, 4.84, 7.53], [3.61, 2.81, 7.53], [4.84, 1.28, 8.18], [2.48, 3.82, 8.59], [1.36, 2.3, 9.17], [3.5, 0.25, 9.17], [3.54, 2.81, 10.3], [1.42, 4.83, 10.3], [2.44, 1.28, 10.81], [0.08, 3.82, 11.5], [3.68, 0.46, 11.94], [1.18, 2.09, 11.94], [1.23, 4.61, 13.19], [3.74, 3.02, 13.19], [0.03, 1.27, 13.59], [2.49, 3.82, 14.34], [1.4, 2.23, 14.79], [3.47, 0.31, 14.79], [3.52, 2.86, 15.98], [1.45, 4.78, 15.98], [2.43, 1.27, 16.43], [4.89, 3.82, 17.18], [3.69, 0.47, 17.58], [1.18, 2.07, 17.58], [1.23, 4.61, 18.86], [3.74, 3.02, 18.86], [0.03, 1.27, 19.26], [2.49, 3.82, 20.02], [1.4, 2.23, 20.46], [3.47, 0.31, 20.46], [3.52, 2.86, 21.65], [1.45, 4.78, 21.65], [2.43, 1.27, 22.1], [4.89, 3.82, 22.86], [3.69, 0.47, 23.25], [1.18, 2.07, 23.25], [1.22, 4.6, 24.55], [3.72, 3.0, 24.5], [0.03, 1.28, 24.91], [2.45, 3.74, 25.69], [1.43, 2.17, 26.14], [3.51, 0.26, 26.07], [3.66, 2.76, 27.23], [1.53, 4.7, 27.39], [2.63, 1.11, 27.69], [4.86, 3.64, 28.63], [3.78, 0.33, 28.82], [1.58, 2.21, 29.02], [3.95, 1.48, 48.47], [4.39, 0.39, 47.52], [1.13, 4.84, 47.28], [3.59, 4.82, 46.36], [2.04, 4.98, 45.95], [1.61, 1.36, 45.35], [1.7, 3.9, 44.81], [1.97, 2.43, 44.21], [3.51, 2.23, 43.77], [1.1, 2.24, 42.87], [4.38, 2.47, 42.43], [4.1, 3.97, 41.9], [4.04, 1.42, 41.25], [4.43, 5.01, 40.72], [1.15, 4.78, 40.28], [3.56, 4.78, 39.39], [2.03, 5.01, 38.95], [1.64, 1.42, 38.42], [1.69, 3.96, 37.77], [1.97, 2.47, 37.24], [3.51, 2.24, 36.8], [1.1, 2.24, 35.9], [4.38, 2.47, 35.46], [4.14, 3.97, 34.92], [4.0, 1.42, 34.3], [4.44, 5.03, 33.75], [1.15, 4.91, 33.28], [3.56, 4.74, 32.43], [1.96, 0.05, 31.98], [1.91, 1.6, 31.54], [1.63, 4.13, 30.75], [2.34, 2.68, 30.42], [3.88, 2.86, 30.14]], "relaxed_positions_A": [[1.34, 4.84, 7.53], [3.61, 2.81, 7.53], [4.84, 1.28, 8.18], [2.48, 3.82, 8.59], [1.36, 2.3, 9.17], [3.5, 0.25, 9.17], [3.54, 2.81, 10.3], [1.42, 4.83, 10.3], [2.44, 1.28, 10.81], [0.08, 3.82, 11.5], [3.68, 0.46, 11.94], [1.18, 2.09, 11.94], [1.23, 4.61, 13.19], [3.74, 3.02, 13.19], [0.03, 1.27, 13.59], [2.49, 3.82, 14.34], [1.4, 2.23, 14.79], [3.47, 0.31, 14.79], [3.52, 2.86, 15.98], [1.45, 4.78, 15.98], [2.43, 1.27, 16.43], [4.89, 3.82, 17.18], [3.69, 0.47, 17.58], [1.18, 2.07, 17.58], [1.23, 4.61, 18.86], [3.74, 3.02, 18.86], [0.03, 1.27, 19.26], [2.49, 3.82, 20.02], [1.4, 2.23, 20.46], [3.47, 0.31, 20.46], [3.52, 2.86, 21.65], [1.45, 4.78, 21.65], [2.43, 1.27, 22.1], [4.89, 3.82, 22.86], [3.69, 0.47, 23.25], [1.18, 2.07, 23.25], [1.22, 4.6, 24.56], [3.72, 3.0, 24.51], [0.03, 1.28, 24.91], [2.46, 3.74, 25.69], [1.42, 2.17, 26.14], [3.49, 0.27, 26.07], [3.65, 2.78, 27.24], [1.51, 4.7, 27.4], [2.62, 1.12, 27.7], [4.86, 3.65, 28.63], [3.77, 0.33, 28.83], [1.57, 2.22, 29.03], [3.95, 1.48, 48.47], [4.4, 0.39, 47.52], [1.13, 4.84, 47.28], [3.59, 4.82, 46.36], [2.04, 4.99, 45.94], [1.61, 1.36, 45.34], [1.7, 3.9, 44.81], [1.98, 2.43, 44.2], [3.51, 2.23, 43.77], [1.1, 2.24, 42.87], [4.38, 2.47, 42.42], [4.1, 3.97, 41.9], [4.05, 1.42, 41.25], [4.43, 5.02, 40.72], [1.15, 4.79, 40.28], [3.56, 4.78, 39.38], [2.03, 5.01, 38.94], [1.64, 1.42, 38.41], [1.69, 3.97, 37.76], [1.98, 2.47, 37.23], [3.51, 2.24, 36.79], [1.1, 2.24, 35.9], [4.38, 2.47, 35.46], [4.14, 3.97, 34.92], [4.0, 1.43, 34.29], [4.44, 5.03, 33.75], [1.16, 4.92, 33.29], [3.56, 4.74, 32.43], [1.97, 0.06, 31.98], [1.91, 1.61, 31.55], [1.63, 4.14, 30.76], [2.34, 2.68, 30.43], [3.88, 2.86, 30.14]], "largest_force_eV_per_A": 0.033}, "run_times": ["structure search with the learned potential PET-MAD and D3 (81 atoms): 216 s on 16 vCPUs (AMD EPYC).", "r²SCAN+rVV10 potentials and edges of a bulk crystal in our DFT code, 2 runs (6 to 12 atoms): 5 to 6 s each on 16 vCPUs (AMD EPYC).", "HSE06 band edges of a bulk crystal in our DFT code, 2 runs (6 to 12 atoms): 7 to 8 s each on 16 vCPUs (AMD EPYC).", "r²SCAN+rVV10 relaxation of a slab in our DFT code, 3 runs (33 to 81 atoms): 26 to 67 s each on 16 vCPUs (AMD EPYC).", "r²SCAN+rVV10 single point of a slab in our DFT code, 3 runs (33 to 81 atoms): 10 to 45 s each on 16 vCPUs (AMD EPYC)."]}